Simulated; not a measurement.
{"film": "amorphous In–Ga–Zn oxide (In:Ga:Zn = 2:1:2)", "defect": "one added O", "series": "Added O atoms in amorphous In–Ga–Zn oxide (In:Ga:Zn = 2:1:2), from site to site", "method": "Plane-wave PAW DFT in our DFT code, at the one k-point (¼, ¼, ¼) and at the film's own fixed lattice. r²SCAN found the structures, with the middle of a smooth cutoff at 330 eV in the searches and then at 540 eV. HSE06, DD-PBE0 and HISS are single points at those structures, at 510 eV. DD-PBE0 has 1/ε∞ = 0.265 of exact exchange, by the film's calculated ε∞, and HISS is a double range-separated hybrid. An even number of electrons was relaxed without spin, and then tested for a lower magnetic state in r²SCAN, but in the hybrids only at a peroxide's saddles with a narrow gap. \"HSE06, relaxed\" is no single point, but has each structure converged again in HSE06. At each charge DFT relaxed starting structures about the site. Where a first round of those gave a form of the wanted sort, with an even number of electrons, a learned potential proposed more. The lowest form of that sort was taken, which needn't be the lowest in the cell. Where hops were searched, it then settled, step by step, into any lower minimum that it reaches with its charge kept, either over less than 0.2 eV or, if that minimum is no hop away, by a way no higher than its lowest hop. The film wasn't annealed about it. At −2 the added O is an oxide ion like the rest, and is taken to be the one that is left over when all O are matched to the perfect film's sites by the least movement. At 0 two O are bonded, as a peroxide. The first starts lay within about 3.5 Å of the chosen O, and were followed wherever they relaxed to. The charge −1, which has one hole within 4.2 Å of the added O, was searched from their forms. A single hole counts as trapped if two atoms have at least 0.45 of its spin in r²SCAN, by Hirshfeld's moments. r²SCAN tends to spread a hole, and to distort the film too little about it. It may find none where a hybrid would, and the hybrids' single points may bind one too weakly. That, or a missed form, would make the correlation energy U too low. So a hole was also relaxed in HSE06 directly, with the metals pushed back from one O near the defect, and the spin set there. It began from r²SCAN's lowest minimum, or from the form with no hole, and r²SCAN's starts may include its result. In \"HSE06, relaxed\", levels and comparisons between sites take the lower of the two forms, unless that hole went over 4.2 Å away. Where it's over 0.1 eV the lower, those comparisons leave out the other methods' values that involve this charge, as a film's means always do. They leave out those values in every method where HSE06's hole didn't stay at the defect, and r²SCAN's lies over 0.2 eV above one that spread or went elsewhere. A hop moves the defect by over 1.5 Å, or changes which anions are bonded to each other. It keeps its charge all the way, and in r²SCAN has a barrier back of at least 0.15 eV. Ways on which the charge leaves for a band weren't aimed at, and don't count. An oxide ion often moves by pushing on the next, so any O within 3 Å of it may make that move. But where the spare's own place moves no more than 1.5 Å, it's called a rearrangement, and isn't ranked among the ion's hops. A peroxide's paths were searched without spin, so a lower one on which its two holes part would be missed. A hop's barrier is r²SCAN's highest saddle over the start, with no zero-point energy or correction for images. Where it has several, those within 0.1 eV of that one were tested too, and some lower ones, as where its prefactor is large. So was every saddle at which a peroxide's bond is over 1.6 Å long, or shared with a third O, as the hybrids raise those. Its rate adds the waiting time over any of them that lengthens the wait by a quarter or more in some method. An untested one may still be the slowest. A rate is along that one way, and counts no time in any minimum but the start. A hop's end may fall further. A single hop may be undone, so these aren't the activation energies of diffusion. Climbing-image nudged elastic bands (NEBs) ran towards the likeliest neighbouring minima. A saddle was sought at each hump, and any that converged was relaxed down both sides, until saddles, or NEBs with no hump, joined the two ends, or a few rounds had run. The lowest hops found are given, with each sort of end in turn. Rates are from harmonic transition-state theory with quantum modes and no thermal expansion, times Skodje and Truhlar's tunnelling factor for a parabolic barrier. A prefactor is one saddle's rate divided by exp(−barrier/kT), so it includes the zero-point energy, which the barrier leaves out. Every method's rate has r²SCAN's prefactor, in which any other mode within 15 cm⁻¹ of zero counts as 15. The modes are the whole cell's, at the lower cutoff. Structures and charges are r²SCAN's. A way that was still unjoined after a few rounds of NEBs was dropped, unless those put it under every joined hop, in which case more were run. In, Ga and Zn count as bonded to O, F or N within 2.65, 2.35 and 2.5 Å, and to Cl within 0.35 more. Two anions are bonded within 2.1 Å, or 2.3 with Cl. A metal's count of O leaves out an added O₂. Its bond to O is broken or made if it passes that length by 0.15 Å on both sides.", "film's_making": "The film is modelled by 7 cubic, periodic and stoichiometric cells of 161 atoms, with no surface and no hydrogen of their own. A learned potential cooled each from a melt, at 10 K/ps from 1,900 to 700 K, at no pressure. 1 more of this film's cells was dropped for beginning to crystallise. r²SCAN relaxed the cells to zero pressure, though a cube keeps a shear stress of about 1 GPa, and aged them: it put a vacancy (neutral, and +2) or a proton at each O, or a hydride beside each metal atom, relaxed, undid that and relaxed again, and kept any form that was over 0.04 eV lower with no O–O or metal–metal bond. A wider search can still find lower ones. A sputtered or ALD film isn't made so, and its structure may differ.", "known_errors": "At 14 sites of seven such defects in two compositions, r²SCAN's search was repeated with about twice the starts and paths. Two, of F and Cl in an O's place, found lower starts and hadn't ended. Of the others' 14 lowest barriers, eight stayed within 0.05 eV, and six fell, by 3 to 23%, so a lower hop is often missed. Converged again in cells four times as large, in r²SCAN at the lower cutoff, 13 barriers moved by 0.06 eV (root mean square; 4% of their mean), and one of them by about 20%. Another, which moves 26 atoms, didn't converge there. At the same structures, 94 r²SCAN barriers, none of them O₂'s, differed in VASP by 0.05 eV (root mean square; 4% of their mean), and the oxide ion's by 9%. Against the RPA at the same structures, 131 barriers of F, Cl, N₂ and the oxide ion differed by 8% in r²SCAN, 4% in HSE06, 5% in DD-PBE0 and 14% in HISS (root mean squares, over their mean of 1.3 eV). But 31 of a peroxide were on average 5% under the RPA's in r²SCAN, and 28% over it in HSE06, 33% in DD-PBE0 and 55% in HISS. These defects' prefactors weren't tested, and nor was the harmonic approximation.", "lab_check": "We know of no measured barrier or rate that is surely this defect's, so these values are unchecked.", "cell": {"atoms": "In28 Ga14 Zn28 O91", "side_Å": 12.71, "film's_density_g/cm³": 6.03}, "site": "cell 2, site 93, an O that was chosen at random, apart from its cell's others", "charges": [{"charge": "−2", "start": {"it_is": "an oxide ion", "its_anions": [{"atom": "O", "its_metals_(and_how_many_O_each_has)": "Zn at 2.07 Å (5 O), In at 2.09 Å (5 O), In at 2.12 Å (6 O), In at 2.36 Å (6 O)", "Bader_charge_e": -1.3}]}, "other_charges'_lowest_forms,_with_electrons_at_the_conduction_edge": {"0": {"away_Å": 7.2, "over_this_start,_with_that_move_but_no_barrier_eV": {"r²SCAN": 2.15, "HSE06": 2.71, "DD-PBE0": 3.48, "HISS": 3.93, "HSE06, relaxed": 2.77}}, "−1": {"away_Å": 0.3, "over_this_start,_with_that_move_but_no_barrier_eV": {"HSE06, relaxed": 1.69}}}, "search": "22 relaxations at neighbouring places, 21 NEBs and 20 saddles, some of which may be the same", "hops": [{"hop": "the spare oxide ion moves on", "the_spare's_place_moves,_whichever_O_takes_it,_by_Å": 1.56, "saddles_on_the_way": 3, "film's_change": {"furthest_move": "O by 1.56 Å", "move_over_0.5_Å": "9 O, 3 In, 2 Zn and 1 Ga", "bonds_broken": "8 In–O and 3 Zn–O", "bonds_made": "6 In–O, 1 Ga–O and 2 Zn–O"}, "saddle": {"its_unstable_mode_moves_most": "O", "moving_O's_metals": "Zn at 1.97 Å (5 O), Ga at 2.02 Å (5 O), In at 2.07 Å (6 O), In at 2.50 Å (7 O)", "atoms_within_3.5_Å_of_the_moving_O_xyz": "O 0.00 0.00 0.00; Zn -0.54 -1.31 1.36; Ga 1.80 -0.77 -0.52; In -0.27 1.84 -0.92; O 1.60 -1.30 1.25; In 1.18 1.00 1.97; O 1.84 0.91 -1.50; O -1.34 0.59 -2.27; O -0.81 0.43 2.57; O 1.00 -2.11 -1.71; O 1.03 2.73 0.46; O -1.68 -2.47 0.25; O -1.73 2.44 0.66; In -2.76 -0.78 -1.14; In -0.17 -0.90 -3.14; Zn -2.52 1.07 1.82", "imaginary_wavenumber_cm⁻¹": 97}, "end": {"it_is": "an oxide ion", "its_anions": [{"atom": "O", "its_metals_(and_how_many_O_each_has)": "Ga at 1.95 Å (5 O), Zn at 1.99 Å (5 O), In at 2.14 Å (6 O), In at 2.18 Å (6 O)", "Bader_charge_e": -1.31}]}, "end_over_the_start_eV": {"r²SCAN": 0.94, "HSE06": 0.99, "DD-PBE0": 1.01, "HISS": 1.12, "HSE06, relaxed": 0.97}, "barrier_eV": {"r²SCAN": 1.17, "HSE06": 1.21, "DD-PBE0": 1.23, "HISS": 1.32, "HSE06, relaxed": 1.19}, "barrier's_range_across_methods": {"eV": 0.15, "percent_of_their_mean": 12}, "zero-point_change_eV": -0.01, "rates": {"100 °C": {"prefactor_THz": 21.0, "log10_of_the_rate_per_second": {"r²SCAN": -2.5, "HSE06": -3.1, "DD-PBE0": -3.3, "HISS": -4.5, "HSE06, relaxed": -2.8}, "range_in_decades": 2.0}, "250 °C": {"prefactor_THz": 22.0, "log10_of_the_rate_per_second": {"r²SCAN": 2.1, "HSE06": 1.7, "DD-PBE0": 1.5, "HISS": 0.6, "HSE06, relaxed": 1.9}, "range_in_decades": 1.4}, "400 °C": {"prefactor_THz": 22.0, "log10_of_the_rate_per_second": {"r²SCAN": 4.6, "HSE06": 4.3, "DD-PBE0": 4.2, "HISS": 3.5, "HSE06, relaxed": 4.4}, "range_in_decades": 1.1}}, "notes": ["Much of the cell rearranges on the way, so its barrier and prefactor may depend strongly on the cell's size."]}, {"hop": "the spare oxide ion moves on", "the_spare's_place_moves,_whichever_O_takes_it,_by_Å": 6.0, "saddles_on_the_way": 2, "film's_change": {"furthest_move": "O by 2.70 Å", "move_over_0.5_Å": "6 O and 2 Zn", "bonds_broken": "4 In–O, 1 Ga–O and 3 Zn–O", "bonds_made": "5 In–O, 1 Ga–O and 2 Zn–O"}, "saddle": {"its_unstable_mode_moves_most": "O", "moving_O's_metals": "In at 2.08 Å (5 O), In at 2.16 Å (6 O), Zn at 2.29 Å (5 O)", "atoms_within_3.5_Å_of_the_moving_O_xyz": "O 0.00 0.00 0.00; In 0.97 -1.15 1.44; In -1.39 1.51 0.67; Zn 1.48 1.49 -0.91; Ga -1.00 0.79 -2.14; O -0.33 2.35 -1.04; O -2.49 0.62 -1.11; O 1.81 -0.09 -2.16; O 2.84 -1.10 0.49; O 0.04 -0.21 3.08; O -0.59 -2.48 1.80; In -0.88 -2.53 -1.63; O 2.63 1.98 0.65; O -2.83 0.30 1.82; O -1.19 -1.01 -3.05", "imaginary_wavenumber_cm⁻¹": 76}, "end": {"it_is": "an oxide ion", "its_anions": [{"atom": "O", "its_metals_(and_how_many_O_each_has)": "Zn at 2.03 Å (4 O), In at 2.06 Å (5 O), In at 2.11 Å (6 O), In at 2.47 Å (7 O)", "Bader_charge_e": -1.28}]}, "end_over_the_start_eV": {"r²SCAN": 0.66, "HSE06": 0.82, "DD-PBE0": 0.84, "HISS": 0.95, "HSE06, relaxed": 0.81}, "barrier_eV": {"r²SCAN": 1.3, "HSE06": 1.45, "DD-PBE0": 1.47, "HISS": 1.64, "HSE06, relaxed": 1.42}, "barrier's_range_across_methods": {"eV": 0.33, "percent_of_their_mean": 23}, "zero-point_change_eV": -0.05, "rates": {"100 °C": {"prefactor_THz": 85.0, "log10_of_the_rate_per_second": {"r²SCAN": -3.7, "HSE06": -5.6, "DD-PBE0": -6.0, "HISS": -8.2, "HSE06, relaxed": -5.3}, "range_in_decades": 4.5}, "250 °C": {"prefactor_THz": 73.0, "log10_of_the_rate_per_second": {"r²SCAN": 1.3, "HSE06": -0.1, "DD-PBE0": -0.3, "HISS": -1.9, "HSE06, relaxed": 0.2}, "range_in_decades": 3.2}, "400 °C": {"prefactor_THz": 69.0, "log10_of_the_rate_per_second": {"r²SCAN": 4.1, "HSE06": 3.0, "DD-PBE0": 2.8, "HISS": 1.6, "HSE06, relaxed": 3.2}, "range_in_decades": 2.5}}}], "barriers_of_the_other_hops_that_were_found,_in_r²SCAN_at_the_lower_cutoff_eV": [1.74, 1.86]}, {"charge": "0", "start": {"it_is": "a peroxide ion", "bonds": ["O–O at 1.498 Å"], "its_anions": [{"atom": "O", "its_metals_(and_how_many_O_each_has)": "Ga at 2.04 Å (6 O), Zn at 2.15 Å (5 O)", "Bader_charge_e": -0.68}, {"atom": "O", "its_metals_(and_how_many_O_each_has)": "In at 2.23 Å (5 O), In at 2.29 Å (6 O), In at 2.34 Å (6 O)", "Bader_charge_e": -0.74}]}, "other_charges'_lowest_forms,_with_electrons_at_the_conduction_edge": {"−1": {"away_Å": 6.9, "over_this_start,_with_that_move_but_no_barrier_eV": {"HSE06, relaxed": -1.08}}, "−2": {"away_Å": 7.2, "over_this_start,_with_that_move_but_no_barrier_eV": {"r²SCAN": -2.15, "HSE06": -2.71, "DD-PBE0": -3.48, "HISS": -3.93, "HSE06, relaxed": -2.77}}}, "search": "36 relaxations at neighbouring places, 18 NEBs and 20 saddles, some of which may be the same", "hops": [{"hop": "the peroxide moves whole", "saddles_on_the_way": 1, "at_the_highest": "a rearrangement on the way", "film's_change": {"furthest_move": "O by 1.97 Å", "move_over_0.5_Å": "3 O", "bonds_broken": "2 In–O, 1 Ga–O and 1 Zn–O", "bonds_made": "2 In–O"}, "saddle": {"its_unstable_mode_moves_most": "O", "bonds": ["O–O at 1.571 Å"], "its_anions": [{"atom": "O", "its_metals_(and_how_many_O_each_has)": "In at 2.25 Å (7 O), In at 2.28 Å (6 O), In at 2.51 Å (7 O)", "Bader_charge_e": -0.77}, {"atom": "O", "its_metals_(and_how_many_O_each_has)": "In at 2.20 Å (6 O), In at 2.31 Å (7 O), In at 2.42 Å (7 O)", "Bader_charge_e": -0.73}], "moving_O's_metals": "In at 2.25 Å (7 O), In at 2.28 Å (6 O), In at 2.51 Å (7 O)", "atoms_within_3.5_Å_of_the_moving_O_xyz": "O 0.00 0.00 0.00; O -1.06 1.11 0.35; In -0.59 1.03 -1.91; In -1.63 -0.72 1.44; In 0.83 1.54 1.79; Zn 2.66 -0.01 -0.90; Ga 1.37 -2.23 1.07; O 1.48 0.96 -2.25; O 1.85 -0.51 2.15; O 2.39 1.72 0.18; O -0.23 -2.17 2.00; O -0.78 -1.03 -2.78; O 2.52 -1.81 -0.28; O -2.79 -1.39 -0.21; O -0.71 0.44 3.09; Zn -1.91 -2.27 -1.79", "imaginary_wavenumber_cm⁻¹": 176}, "end": {"it_is": "a peroxide ion", "bonds": ["O–O at 1.527 Å"], "its_anions": [{"atom": "O", "its_metals_(and_how_many_O_each_has)": "In at 2.17 Å (6 O), In at 2.27 Å (6 O), In at 2.39 Å (6 O)", "Bader_charge_e": -0.78}, {"atom": "O", "its_metals_(and_how_many_O_each_has)": "In at 2.09 Å (6 O)", "Bader_charge_e": -0.64}]}, "end_over_the_start_eV": {"r²SCAN": 0.13, "HSE06": 0.05, "DD-PBE0": 0.04, "HISS": -0.07, "HSE06, relaxed": 0.05}, "barrier_eV": {"r²SCAN": 0.39, "HSE06": 0.4, "DD-PBE0": 0.4, "HISS": 0.37, "HSE06, relaxed": 0.4}, "barrier's_range_across_methods": {"eV": 0.04, "percent_of_their_mean": 9}, "zero-point_change_eV": -0.01, "rates": {"100 °C": {"prefactor_THz": 8.8, "log10_of_the_rate_per_second": {"r²SCAN": 7.7, "HSE06": 7.5, "DD-PBE0": 7.5, "HISS": 8.0, "HSE06, relaxed": 7.5}, "range_in_decades": 0.5}, "250 °C": {"prefactor_THz": 9.1, "log10_of_the_rate_per_second": {"r²SCAN": 9.2, "HSE06": 9.1, "DD-PBE0": 9.1, "HISS": 9.4, "HSE06, relaxed": 9.1}, "range_in_decades": 0.3}, "400 °C": {"prefactor_THz": 9.3, "log10_of_the_rate_per_second": {"r²SCAN": 10.0, "HSE06": 9.9, "DD-PBE0": 10.0, "HISS": 10.2, "HSE06, relaxed": 9.9}, "range_in_decades": 0.3}}}], "barriers_of_the_other_hops_that_were_found,_in_r²SCAN_at_the_lower_cutoff_eV": [0.98, 1.01, 1.2, 1.36, 1.43, 2.05], "notes": ["r²SCAN's search also met a minimum 0.11 eV under the start, with the defect 3.4 Å away and 2 of the atoms moved by over 0.5 Å.", "In r²SCAN, HSE06, DD-PBE0, HISS and relaxed HSE06, another charge's lowest form lies under the top of every hop that was found, so it may sooner change its charge in a film that has free electrons. Doing so in place may take more."]}], "note_on_the_runs": "A run of rough relaxations has up to four, with the time of all and the steps of the longest.", "run_times": ["rough r²SCAN relaxations of a search, in our DFT code, 15 runs (162 atoms): 242 to 1,183 s each on 4 vCPUs (AMD EPYC, Intel Xeon).", "rough r²SCAN bands, with their saddles and descents, in our DFT code, 39 runs (162 atoms): 180 to 6,556 s each on 4 vCPUs (AMD EPYC, AMD EPYC 9755, Intel Xeon).", "r²SCAN saddle search and single point, in our DFT code, 3 runs (162 atoms): 182 to 286 s each on 8 vCPUs (AMD EPYC, AMD EPYC 9755).", "single points in HSE06, DD-PBE0, HISS, with the search for lower states, in our DFT code, 6 runs (162 atoms): 37 to 75 s each on one H100.", "HSE06 saddle search and single point, in our DFT code, 3 runs (162 atoms): 29 to 39 s each on one H100.", "r²SCAN relaxation and single point, in our DFT code, 3 runs (162 atoms): 202 to 265 s each on 8 vCPUs (AMD EPYC, AMD EPYC 9755).", "HSE06 relaxation and single point, in our DFT code, 3 runs (162 atoms): 22 to 25 s each on one H100.", "the whole cell's rough r²SCAN force constants, by finite differences, in our DFT code, 5 runs (162 atoms): 157 to 192 s each on one H100."]}